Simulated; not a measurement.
{"formula": "FrK2Au3Sb2", "space_group": "R-3m", "property": "Bader charges", "method": {"name": "r²SCAN+rVV10, with Bader's analysis of the density", "program": "our DFT code", "known_error": "In our tests on over 100 crystals, our DFT code's and VASP's mean charges of an element differed by 0.01 e in the median, and by about 0.3 e at most, in perchlorates, where our DFT code's match a calculation with all the electrons."}, "notes": ["A Bader charge is not an oxidation state: in a salt it's usually smaller, and in an alloy it also counts how the atoms share the space.", "Our own script averages the atoms' charges, and gives any maximum of the density on a bond between two like atoms of a non-metal or metalloid to those atoms.", "The values leave out spin–orbit coupling.", "The remaining notes are on the crystal's structure and ground state.", "Nearly all the compounds of Fr from which the hull is built are copies of like elements' compounds, so a missing competing phase is likelier than usual.", "Without spin–orbit coupling, a narrow gap in r²SCAN+rVV10 of a compound of Sb, Te, Hg or Tl can be too wide as well as too narrow.", "With spin–orbit coupling a gap in r²SCAN+rVV10 is usually too narrow, so it needn't be nearer the real one than the gap without."], "values": {"mean_charges_e": {"Fr": 0.72, "K": 0.78, "Au": -0.53, "Sb": -0.35}, "mean_basin_volumes_Å3": {"Fr": 42.2, "K": 21.7, "Au": 29.5, "Sb": 39.4}}, "structure": {"cell": {"a": 6.34, "c": 21.789}, "sites": [["Fr", "3a", 0, 0, 0], ["K", "6c", 0, 0, 0.4205], ["Au", "9d", 0.5, 0, 0.5], ["Sb", "6c", 0, 0, 0.2557]], "relaxed_in": "r²SCAN+rVV10", "starting_structure": "a guess, made by putting other elements into another crystal's structure, with its cell estimated from like compounds, by learned potentials and a fit to DFT's volumes"}, "ground_state": {"method": "r²SCAN+rVV10", "program": "our DFT code", "energy_above_hull_meV_per_atom": 0, "magnetic_order": "none"}, "run_times": {"this_property": ["Our DFT code, r²SCAN+rVV10 single point with Bader charges (8 atoms, 196 k-points): 74 s on 4 vCPUs (Intel Xeon)."]}}